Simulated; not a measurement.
{"series": "Adsorption of trimethylsilyl compounds, Me3SiX, on hydroxylated monoclinic HfO₂(-111), with 2.3 terminal OH, 2.3 bridging OH and 2.3 H₂O per nm²", "what_changes": "the group X", "about": "These values are gathered from the members' own records, and the series may have further members that aren't given here. A pair of members is compared in the methods that have both. The methods disagree on it if two put it in opposite orders, each by more than any stated margin, and it's otherwise too close to tell if one is within that margin. Signs are counted likewise. A percentage is null where the mean size is within the margin. Agreement between methods doesn't show that they're right.", "quantities": [{"quantity": "adsorption energy, in eV", "methods_and_checks": ["Plane-wave PAW DFT, with one adsorbate in a periodic slab's cell. A learned potential proposed the poses, r²SCAN+rVV10 relaxed the best, and the other functionals took its lowest structure, which they relaxed again on metals and left as it was elsewhere, so another form may be lower in them. Each value is for the lowest structure found in which the adsorbate stays whole, counted from the clean slab and the free adsorbate, and is negative for binding. A member that reacted in every start, or in effect in its lowest structure, is missing. Reactions weren't searched for and no barrier was calculated, so a member with no remark on a lower product may be only metastable too. Members can also differ in their cell, as each one's coverage shows, and unlike surfaces in their slab's thickness and in how fully they're ended."], "members": [{"member": "SiHMe3", "note": "0.8 per nm²; H bonded to the surface's Hf at 2.26 Å; its class is unchecked against measurements", "r²SCAN+rVV10": -0.69, "rev-vdW-DF2": -0.56, "RPBE-D3": -0.63, "HSE06-D3": -0.8, "ωB97M-V": -0.7}, {"member": "SiMe4", "note": "0.8 per nm²; C partly bonded to the surface's Hf at 3.07 Å; its class is unchecked against measurements", "r²SCAN+rVV10": -0.55, "rev-vdW-DF2": -0.41, "RPBE-D3": -0.5, "HSE06-D3": -0.63, "ωB97M-V": -0.57}, {"member": "SiMe3Cl", "note": "0.8 per nm²; Cl bonded to the surface's Hf at 3.06 Å, hydrogen-bonded; its class is unchecked against measurements", "r²SCAN+rVV10": -0.68, "rev-vdW-DF2": -0.55, "RPBE-D3": -0.56, "HSE06-D3": -0.77, "ωB97M-V": -0.7}, {"member": "SiMe3(NMe2)", "note": "0.8 per nm²; H partly bonded to the surface's Hf at 2.61 Å, hydrogen-bonded; its class is unchecked against measurements", "r²SCAN+rVV10": -0.84, "rev-vdW-DF2": -0.66, "RPBE-D3": -0.75, "HSE06-D3": -0.91, "ωB97M-V": -0.82}, {"member": "SiMe3(NHSiMe3)", "note": "0.8 per nm²; H partly bonded to the surface's Hf at 2.48 Å, hydrogen-bonded; its class is unchecked against measurements", "r²SCAN+rVV10": -1.01, "rev-vdW-DF2": -0.82, "RPBE-D3": -0.96, "HSE06-D3": -1.19, "ωB97M-V": -1.03}], "agreement": {"margin": 0.05, "all methods": {"on_each_member's_sign": {"agree": 5, "disagree": 0}, "on_each_pair's_order": {"agree": 9, "disagree": 0, "too_close_to_tell": 1}}, "rev-vdW-DF2 against r²SCAN+rVV10": {"on_each_member's_sign": {"agree": 5, "disagree": 0}, "on_each_pair's_order": {"agree": 9, "disagree": 0, "too_close_to_tell": 1}, "mean_difference": 0.154, "mean_absolute_difference_as_percent_of_the_mean_size": 20.4, "mean_absolute_difference_in_changes_between_members_as_percent_of_their_mean_size": 15.7}, "RPBE-D3 against r²SCAN+rVV10": {"on_each_member's_sign": {"agree": 5, "disagree": 0}, "on_each_pair's_order": {"agree": 9, "disagree": 0, "too_close_to_tell": 1}, "mean_difference": 0.074, "mean_absolute_difference_as_percent_of_the_mean_size": 9.8, "mean_absolute_difference_in_changes_between_members_as_percent_of_their_mean_size": 16.7}, "HSE06-D3 against r²SCAN+rVV10": {"on_each_member's_sign": {"agree": 5, "disagree": 0}, "on_each_pair's_order": {"agree": 9, "disagree": 0, "too_close_to_tell": 1}, "mean_difference": -0.106, "mean_absolute_difference_as_percent_of_the_mean_size": 14.1, "mean_absolute_difference_in_changes_between_members_as_percent_of_their_mean_size": 23.1}, "ωB97M-V against r²SCAN+rVV10": {"on_each_member's_sign": {"agree": 5, "disagree": 0}, "on_each_pair's_order": {"agree": 9, "disagree": 0, "too_close_to_tell": 1}, "mean_difference": -0.01, "mean_absolute_difference_as_percent_of_the_mean_size": 2.4, "mean_absolute_difference_in_changes_between_members_as_percent_of_their_mean_size": 8.3}}}]}